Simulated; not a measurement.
{"material": "I4₁/amd Mo₂N(100) on R-3m Al₄C₃(0001)", "family": "metals on semiconductors and insulators", "design": {"substrate": "Al4C3", "film": "Mo2N", "fit": 1}, "method": "One abrupt interface between two stoichiometric slabs in vacuum, at 0 K, with the film strained to the substrate. Indices are on the axes of each space group's standard setting. Each crystal was relaxed beforehand in r²SCAN+rVV10 in VASP. The learned potential PET-MAD ranked its faces and endings, and with D3 chose the arrangement, and but for magnetic metals and some other magnets set the film's thinning and inner displacements and each slab's far face, which DFT holds as they are. r²SCAN+rVV10 in our DFT code (PAW, 480 eV, dipole correction) relaxed up to 6 Å on each side of the interface, and the same atoms of each slab alone, for up to three pairs of endings. The values are those of the pair with the highest work of separation less the cost of its two cuts, which is the potential's less what the bare slabs gain in DFT. Band edges are those of the unstrained bulk crystals in HSE06, plus any spin–orbit shift from r²SCAN in VASP, lined up by the atoms' potentials in each slab's middle, and followed to the interface along any field there.", "check_against_measurements": {"summary": "The barriers were compared with published measurements on 249 pairs, whatever face was measured and with a pair's two barriers related by its measured gap, and were 0.45 eV off for electrons and 0.53 for holes (root mean square), with the largest misses on wide gaps. Their differences between two substrates under one metal beat predicting none, though for electrons only narrowly without the gaps of over 5 eV, but those between two metals on one substrate didn't: they were 0.44 eV off against 0.38, though 70% of those measured at 0.2 eV or more had the right sign. The works were compared with those of 62 pairs, mostly from liquid drops on ceramics or glass and then raised by 28% (the median by which the solid metals' calculated surface energies exceed their liquids' measured surface tensions), and were 0.76 J/m² too high on average, most of all on nitrides, SiC and diamond, and their differences were worse than predicting none (1.04 against 0.54 J/m²). The dipole is unchecked. Where two metals' barriers were calculated to differ by 0.65 eV or more, the measured difference was typically a third of that, so a ranking of metals is the calculation's, and may not hold in real contacts. The 25 electron barriers that were calculated at 0.6 eV or less, with 1.5 eV or more for holes, were 0.5 eV too low on average. About a fifth of the library was added after this comparison: most of its magnets, ordered alloys and semimetals, every crystal of over 24 atoms, and those with Pr, Nd or a noble gas. Eleven electron barriers with those metals, seven of them Cr's, were then 0.77 eV off, or 0.43 without Cr on BN, which was 2.2 eV too low. Three more were stopped unfinished.", "properties": {"electron barrier": {"bar": "missed, with an error in a change of substrate of 0.63 eV, against a bar of 0.40 and 1.31 for predicting no change", "least_change_taken_as_resolved": "0.65 eV"}, "hole barrier": {"bar": "missed, with an error in a change of substrate of 0.80 eV, against a bar of 0.40 and 1.71 for predicting no change", "least_change_taken_as_resolved": "0.8 eV"}}, "failed": {"a barrier's change between two metals on one substrate": "an error of 0.44 eV, against a bar of 0.40 and 0.38 for predicting no change", "work of separation": "an error in a change of 1.04 J/m², against a bar of 0.45 and 0.54 for predicting no change"}}, "known_limit": "Against measurements of liquid metals on crystals with a gap, this method's works of separation did worse than predicting no change. They are those of ideal, clean faces, and can be many times the measured ones, above all on diamond, SiC and nitrides. Our DFT code often warns that a k-mesh, which is shifted off Γ, lacks the crystal's symmetry. For 107 bulk crystals with that warning, the HSE06 gaps were within 0.1 eV of VASP's. Its effect on the slabs is untested.", "warnings": ["Nothing tests how far the two crystals would react in time, or whether this interface could be grown. Other faces, endings or oxygen contents can give very different values."], "substrate": {"formula": "Al4C3", "space_group": "R-3m", "lattice_lengths_A": [3.33, 3.33, 24.898], "face": "(0001)", "cells_in_the_ending": 1, "outer_planes_before_relaxing": "Al, C at 0.3 Å, Al at 2.2 Å", "on_the_relaxed_bare_face": "each element's outermost atom lies at a depth of 0.0 Å for Al and 0.2 Å for C", "hse06_gap_eV": 2.14, "r2scan_rvv10_gap_without_spin_orbit_coupling_eV": 1.67, "spin_orbit_coupling_included": false, "bare_ionisation_energy_eV": 4.65, "bare_electron_affinity_eV": 2.51}, "film": {"formula": "Mo2N", "space_group": "I4_1/amd", "lattice_lengths_A": [4.255, 4.255, 7.913], "face": "(100)", "cells_in_the_ending": 1, "outer_planes_before_relaxing": "Mo₄N₂, Mo₄N₂ at 2.1 Å", "on_the_relaxed_bare_face": "each element's outermost atom lies at a depth of 0.0 Å for N and 0.2 Å for Mo", "note": "The lattice lengths are the unstrained crystal's, and the bare levels the strained film's.", "bare_work_function_eV": 4.08}, "fit": "2 cells of Mo₂N(100) on 7 of Al₄C₃(0001), with [011] along [41-50], in 67.2 Å² and 219 atoms; the film is strained by +3.5% and −3.6% in the plane and +0.5% along its normal", "values": {"electron_barrier_eV": 0.61, "hole_barrier_eV": 1.53, "work_of_separation_J_per_m2": 2.16, "shortest_distance_across_A": 2.02, "interface_dipole_eV": 0.95}, "standard_errors": {}, "definitions": {"electron_barrier_eV": "The substrate's conduction edge less the Fermi level.", "hole_barrier_eV": "The Fermi level less the substrate's valence edge.", "work_of_separation_J_per_m2": "The energy to part the interface into two relaxed slabs, with the film still strained.", "shortest_distance_across_A": "The shortest distance between an atom of the substrate and one of the film.", "interface_dipole_eV": "How far joining raises the film's levels against the substrate's, from where a common vacuum level puts them."}, "search": ["the learned potential PET-MAD, with D3's dispersion, relaxed 32 placings, and has a work of separation of 2.13 J/m² for this one", "Al₄C₃ ends, before relaxing and in one cell of its face, in Al, C at 0.3 Å, Al at 2.2 Å", "Mo₂N ends, before relaxing and in one cell of its face, in Mo₄N₂, Mo₄N₂ at 2.1 Å"], "other_endings": [], "bonding": "shortest distance across 2.02 Å (N–Al, the film's atom first); contacts within 1.17 times their covalent radii and 0.7 Å of both atoms' shortest: N–Al 3.0 per nm² at 2.02 Å, Mo–C 7.4 per nm² at 2.36–2.60 Å, Mo–Al 19.3 per nm² at 2.59–3.02 Å", "structure": {"cell_A": [[-1.665, 8.653, 0.0], [-6.661, -5.768, 0.0], [0.0, 0.0, 50.4]], "symbols": "Al C Al C Al C Al Al C Al C Al C Al Al C Al C Al C Al Al C Al C Al C Al Al C Al C Al C Al Al C Al C Al C Al Al C Al C Al C Al Al C Al C Al C Al Al C Al C Al C Al Al C Al C Al C Al Al C Al C Al C Al Al C Al C Al C Al Al C Al C Al C Al Al C Al C Al C Al Al C Al C Al C Al Al C Al C Al C Al Al C Al C Al C Al Al C Al C Al C Al Al C Al C Al C Al Al C Al C Al C Al Al C Al C Al C Al Mo Mo Mo Mo N N Mo Mo Mo Mo N N Mo Mo Mo Mo N N Mo Mo Mo Mo N N Mo Mo Mo Mo N N Mo Mo Mo Mo N N Mo Mo Mo Mo N N Mo Mo Mo Mo N N Mo Mo Mo Mo N N Mo Mo Mo Mo N N Mo Mo Mo Mo N N Mo Mo Mo Mo N N", "substrate_atoms": 147, "positions_from_the_learned_potential_A": [[-5.0, -0.97, 7.23], [-5.0, -2.89, 7.47], [-4.99, -2.89, 9.41], [-5.0, -0.96, 10.42], [-3.33, -1.93, 11.4], [-3.33, -1.92, 13.31], [-5.0, -0.96, 13.64], [-3.33, -1.92, 15.46], [-5.0, -0.96, 15.8], [-5.0, -0.96, 17.71], [-3.33, -1.92, 18.7], [-3.33, -0.0, 19.69], [-3.33, -0.0, 21.61], [-3.33, -1.92, 21.94], [-3.33, 5.77, 23.76], [-3.33, -1.92, 24.1], [-3.34, -1.9, 26.0], [-4.98, -2.88, 27.0], [-4.99, -0.97, 28.0], [-5.0, -0.97, 29.92], [-6.62, 0.05, 30.22], [-6.66, 1.92, 7.23], [-6.66, -0.01, 7.47], [-6.66, -0.0, 9.41], [-6.66, 1.92, 10.42], [-4.99, 0.96, 11.4], [-5.0, 0.96, 13.31], [-6.66, 1.92, 13.64], [-5.0, 0.96, 15.46], [-6.66, 1.92, 15.8], [-6.66, 1.92, 17.71], [-5.0, 0.96, 18.7], [-5.0, 2.88, 19.69], [-5.0, 2.88, 21.61], [-5.0, 0.96, 21.94], [-3.33, 0.0, 23.76], [-5.0, 0.96, 24.1], [-5.01, 0.96, 26.0], [-6.66, 0.0, 27.01], [-6.74, 1.93, 27.98], [-6.76, 1.95, 29.9], [-0.1, 0.04, 30.24], [-3.33, 1.92, 7.23], [-3.33, -0.01, 7.47], [-3.33, -0.0, 9.41], [-3.33, 1.92, 10.42], [-1.66, 0.96, 11.4], [-1.67, 0.96, 13.31], [-3.33, 1.92, 13.64], [-1.67, 0.96, 15.46], [-3.33, 1.92, 15.8], [-3.33, 1.92, 17.71], [-1.67, 0.96, 18.7], [-1.67, 2.88, 19.69], [-1.67, 2.88, 21.61], [-1.67, 0.96, 21.94], [-0.0, 0.0, 23.76], [-1.67, 0.96, 24.1], [-1.66, 0.96, 26.01], [-3.34, 0.0, 27.01], [-3.36, 1.9, 27.97], [-3.36, 1.95, 29.91], [-5.09, 2.92, 30.05], [-5.0, 4.8, 7.23], [-5.0, 2.88, 7.47], [-4.99, 2.88, 9.41], [-5.0, 4.8, 10.42], [-3.33, 3.84, 11.4], [-3.33, 3.85, 13.31], [-5.0, 4.81, 13.64], [-3.33, 3.85, 15.46], [-5.0, 4.81, 15.8], [-5.0, 4.81, 17.71], [-3.33, 3.85, 18.7], [-3.33, 5.77, 19.69], [-3.33, 5.77, 21.61], [-3.33, 3.85, 21.94], [-1.67, 2.88, 23.76], [-3.33, 3.85, 24.1], [-3.32, 3.85, 26.0], [-5.01, 2.88, 27.03], [-4.95, 4.83, 27.94], [-4.9, 4.82, 29.85], [-4.9, -2.9, 30.14], [-6.66, -3.85, 7.23], [-1.67, 8.65, 7.47], [-8.32, 2.88, 9.41], [-6.66, -3.85, 10.42], [-6.66, 3.84, 11.4], [-6.66, 3.85, 13.31], [-6.66, -3.85, 13.64], [-6.66, 3.85, 15.46], [-6.66, -3.85, 15.8], [-6.66, -3.85, 17.71], [-6.66, 3.85, 18.7], [-5.0, -2.88, 19.69], [-5.0, -2.88, 21.61], [-6.66, 3.85, 21.94], [-5.0, 2.88, 23.76], [-6.66, 3.85, 24.1], [-6.64, 3.84, 26.0], [-0.02, 0.0, 26.99], [-6.6, -3.88, 27.97], [-6.6, -3.84, 29.89], [-1.62, 2.9, 29.98], [-1.67, 4.8, 7.23], [-1.67, 2.88, 7.47], [-1.66, 2.88, 9.41], [-1.67, 4.8, 10.42], [-6.66, -1.93, 11.4], [-6.66, -1.92, 13.31], [-1.67, 4.81, 13.64], [-6.66, -1.92, 15.46], [-1.67, 4.81, 15.8], [-1.67, 4.81, 17.71], [-6.66, -1.92, 18.7], [-6.66, -0.0, 19.69], [-6.66, -0.0, 21.61], [-6.66, -1.92, 21.94], [-5.0, -2.88, 23.76], [-6.66, -1.92, 24.1], [-6.66, -1.92, 26.01], [-1.66, 2.89, 27.06], [-1.64, 4.85, 27.98], [-1.6, 4.82, 29.91], [-3.26, 5.8, 30.15], [-1.67, -0.97, 7.23], [-3.33, 5.76, 7.47], [-3.33, 5.76, 9.41], [-1.67, -0.96, 10.42], [-1.66, 6.73, 11.4], [-1.67, 6.73, 13.31], [-1.67, -0.96, 13.64], [-1.67, 6.73, 15.46], [-1.67, -0.96, 15.8], [-1.67, -0.96, 17.71], [-1.67, 6.73, 18.7], [-0.0, -0.0, 19.69], [-0.0, -0.0, 21.61], [-1.67, 6.73, 21.94], [-6.66, 0.0, 23.76], [-1.67, 6.73, 24.1], [-1.68, 6.74, 25.99], [-3.32, 5.79, 27.0], [-1.69, -0.94, 27.99], [-1.75, -0.93, 29.91], [-3.38, 0.04, 30.24], [-0.61, 0.36, 42.89], [-2.68, 6.1, 42.89], [-3.65, 0.5, 42.77], [-2.97, 3.08, 42.77], [-5.71, -3.86, 43.17], [-4.24, 4.55, 43.17], [-4.93, 1.98, 40.76], [-1.69, 1.6, 40.76], [-7.76, 1.88, 40.93], [-5.53, -4.07, 40.93], [-3.07, 3.2, 40.79], [-6.88, -2.5, 40.79], [-0.69, 0.45, 38.66], [-2.59, 6.02, 38.66], [-3.6, 0.47, 38.67], [-3.01, 3.12, 38.67], [-5.62, -3.99, 38.75], [-4.36, 4.67, 38.75], [-4.84, 1.91, 36.57], [-1.79, 1.67, 36.58], [-7.78, 1.89, 36.59], [-5.5, -4.05, 36.58], [-3.06, 3.29, 36.57], [-6.92, -2.57, 36.55], [-0.77, 0.45, 34.45], [-2.57, 6.02, 34.42], [-3.61, 0.42, 34.39], [-3.02, 3.14, 34.42], [-5.64, -4.08, 34.49], [-4.32, 4.72, 34.41], [-4.62, 1.88, 32.42], [-1.9, 1.74, 32.46], [-7.54, 1.85, 32.47], [-5.73, -4.02, 32.42], [-3.25, 3.4, 32.38], [-7.02, -2.5, 32.29], [-3.94, -2.53, 42.89], [-6.01, 3.22, 42.89], [-6.98, -2.38, 42.77], [-6.3, 0.19, 42.77], [-2.38, -0.97, 43.17], [-7.57, 1.66, 43.17], [-1.6, 4.86, 40.76], [-5.02, -1.28, 40.76], [-4.43, 4.76, 40.93], [-2.2, -1.19, 40.93], [-6.4, 0.31, 40.79], [-3.55, 0.39, 40.79], [-4.02, -2.43, 38.66], [-5.92, 3.13, 38.66], [-6.93, -2.41, 38.67], [-6.34, 0.24, 38.67], [-2.29, -1.1, 38.75], [-7.69, 1.79, 38.75], [-1.51, 4.82, 36.58], [-5.11, -1.23, 36.59], [-4.45, 4.79, 36.58], [-2.18, -1.2, 36.58], [-6.38, 0.39, 36.51], [-3.58, 0.29, 36.53], [-4.04, -2.44, 34.43], [-5.84, 3.12, 34.43], [-6.9, -2.45, 34.34], [-6.38, 0.23, 34.32], [-2.31, -1.15, 34.41], [-7.64, 1.88, 34.52], [-1.69, 4.81, 32.28], [-5.05, -1.26, 32.31], [-4.7, 4.88, 32.19], [-1.85, -1.22, 32.24], [-6.43, 0.23, 32.19], [-3.44, 0.15, 32.26]], "relaxed_positions_A": [[-5.0, -0.97, 7.23], [-5.0, -2.89, 7.47], [-4.99, -2.89, 9.41], [-5.0, -0.96, 10.42], [-3.33, -1.93, 11.4], [-3.33, -1.92, 13.31], [-5.0, -0.96, 13.64], [-3.33, -1.92, 15.46], [-5.0, -0.96, 15.8], [-5.0, -0.96, 17.71], [-3.33, -1.92, 18.7], [-3.33, 0.0, 19.69], [-3.33, 0.0, 21.61], [-3.33, -1.92, 21.94], [-3.33, 5.77, 23.76], [-3.33, -1.92, 24.1], [-3.34, -1.91, 26.01], [-4.97, -2.88, 27.0], [-4.99, -0.97, 28.04], [-4.99, -0.96, 29.97], [-6.6, 0.06, 30.3], [-6.66, 1.92, 7.23], [-6.66, -0.01, 7.47], [-6.66, -0.0, 9.41], [-6.66, 1.92, 10.42], [-4.99, 0.96, 11.4], [-5.0, 0.96, 13.31], [-6.66, 1.92, 13.64], [-5.0, 0.96, 15.46], [-6.66, 1.92, 15.8], [-6.66, 1.92, 17.71], [-5.0, 0.96, 18.7], [-5.0, 2.88, 19.69], [-5.0, 2.88, 21.61], [-5.0, 0.96, 21.94], [-3.33, 0.0, 23.76], [-5.0, 0.96, 24.1], [-5.02, 0.96, 26.02], [-6.66, 0.0, 27.02], [-6.73, 1.93, 28.02], [-6.77, 1.95, 29.94], [-0.1, 0.09, 30.26], [-3.33, 1.92, 7.23], [-3.33, -0.01, 7.47], [-3.33, -0.0, 9.41], [-3.33, 1.92, 10.42], [-1.66, 0.96, 11.4], [-1.67, 0.96, 13.31], [-3.33, 1.92, 13.64], [-1.67, 0.96, 15.46], [-3.33, 1.92, 15.8], [-3.33, 1.92, 17.71], [-1.67, 0.96, 18.7], [-1.67, 2.88, 19.69], [-1.67, 2.88, 21.61], [-1.67, 0.96, 21.94], [0.0, 0.0, 23.76], [-1.67, 0.96, 24.1], [-1.67, 0.96, 26.01], [-3.34, -0.01, 27.01], [-3.38, 1.91, 27.99], [-3.38, 1.95, 29.91], [-5.1, 2.94, 30.18], [-5.0, 4.8, 7.23], [-5.0, 2.88, 7.47], [-4.99, 2.88, 9.41], [-5.0, 4.8, 10.42], [-3.33, 3.84, 11.4], [-3.33, 3.85, 13.31], [-5.0, 4.81, 13.64], [-3.33, 3.85, 15.46], [-5.0, 4.81, 15.8], [-5.0, 4.81, 17.71], [-3.33, 3.85, 18.7], [-3.33, 5.77, 19.69], [-3.33, 5.77, 21.61], [-3.33, 3.85, 21.94], [-1.67, 2.88, 23.76], [-3.33, 3.85, 24.1], [-3.31, 3.85, 26.01], [-5.01, 2.88, 27.0], [-4.95, 4.82, 27.99], [-4.88, 4.83, 29.89], [-4.89, -2.89, 30.19], [-6.66, -3.85, 7.23], [-1.67, 8.65, 7.47], [-8.32, 2.88, 9.41], [-6.66, -3.85, 10.42], [-6.66, 3.84, 11.4], [-6.66, 3.85, 13.31], [-6.66, -3.85, 13.64], [-6.66, 3.85, 15.46], [-6.66, -3.85, 15.8], [-6.66, -3.85, 17.71], [-6.66, 3.85, 18.7], [-5.0, -2.88, 19.69], [-5.0, -2.88, 21.61], [-6.66, 3.85, 21.94], [-5.0, 2.88, 23.76], [-6.66, 3.85, 24.1], [-6.64, 3.84, 26.01], [-0.01, -0.0, 26.99], [-6.61, -3.87, 27.96], [-6.6, -3.81, 29.88], [-1.65, 2.89, 30.08], [-1.67, 4.8, 7.23], [-1.67, 2.88, 7.47], [-1.66, 2.88, 9.41], [-1.67, 4.8, 10.42], [-6.66, -1.93, 11.4], [-6.66, -1.92, 13.31], [-1.67, 4.81, 13.64], [-6.66, -1.92, 15.46], [-1.67, 4.81, 15.8], [-1.67, 4.81, 17.71], [-6.66, -1.92, 18.7], [-6.66, 0.0, 19.69], [-6.66, 0.0, 21.61], [-6.66, -1.92, 21.94], [-5.0, -2.88, 23.76], [-6.66, -1.92, 24.1], [-6.65, -1.91, 26.01], [-1.66, 2.89, 27.03], [-1.63, 4.84, 28.01], [-1.58, 4.82, 29.95], [-3.22, 5.8, 30.2], [-1.67, -0.97, 7.23], [-3.33, 5.76, 7.47], [-3.33, 5.76, 9.41], [-1.67, -0.96, 10.42], [-1.66, 6.73, 11.4], [-1.67, 6.73, 13.31], [-1.67, -0.96, 13.64], [-1.67, 6.73, 15.46], [-1.67, -0.96, 15.8], [-1.67, -0.96, 17.71], [-1.67, 6.73, 18.7], [0.0, 0.0, 19.69], [0.0, 0.0, 21.61], [-1.67, 6.73, 21.94], [-6.66, 0.0, 23.76], [-1.67, 6.73, 24.1], [-1.68, 6.73, 26.01], [-3.31, 5.78, 27.0], [-1.69, -0.95, 28.02], [-1.73, -0.94, 29.94], [-3.37, 0.05, 30.29], [-0.52, 0.29, 42.99], [-2.59, 6.04, 42.99], [-3.56, 0.44, 42.87], [-2.88, 3.01, 42.87], [-5.62, -3.92, 43.27], [-4.15, 4.49, 43.27], [-4.84, 1.91, 40.85], [-1.6, 1.54, 40.85], [-7.67, 1.82, 41.02], [-5.44, -4.14, 41.03], [-2.98, 3.13, 40.89], [-6.79, -2.56, 40.89], [-0.6, 0.39, 38.76], [-2.5, 5.95, 38.76], [-3.51, 0.41, 38.76], [-2.92, 3.06, 38.77], [-5.52, -4.05, 38.85], [-4.26, 4.61, 38.85], [-4.74, 1.85, 36.66], [-1.67, 1.62, 36.68], [-7.64, 1.85, 36.65], [-5.42, -4.1, 36.67], [-2.97, 3.21, 36.67], [-6.83, -2.62, 36.67], [-0.65, 0.37, 34.53], [-2.54, 5.91, 34.51], [-3.58, 0.29, 34.46], [-2.98, 3.04, 34.5], [-5.47, -4.03, 34.55], [-4.24, 4.65, 34.49], [-4.54, 1.84, 32.52], [-1.74, 1.69, 32.55], [-7.5, 1.92, 32.44], [-5.57, -4.11, 32.52], [-3.15, 3.32, 32.46], [-6.92, -2.58, 32.45], [-3.85, -2.59, 42.99], [-5.92, 3.16, 42.99], [-6.89, -2.44, 42.87], [-6.21, 0.13, 42.87], [-2.29, -1.04, 43.27], [-7.48, 1.6, 43.27], [-1.51, 4.8, 40.85], [-4.93, -1.35, 40.85], [-4.34, 4.7, 41.02], [-2.11, -1.25, 41.03], [-6.31, 0.25, 40.89], [-3.46, 0.32, 40.89], [-3.93, -2.49, 38.76], [-5.83, 3.07, 38.76], [-6.84, -2.48, 38.76], [-6.25, 0.17, 38.77], [-2.19, -1.17, 38.85], [-7.6, 1.72, 38.85], [-1.43, 4.76, 36.66], [-4.99, -1.25, 36.66], [-4.32, 4.75, 36.66], [-2.08, -1.24, 36.65], [-6.3, 0.31, 36.62], [-3.48, 0.24, 36.63], [-3.97, -2.49, 34.51], [-5.79, 3.04, 34.56], [-6.88, -2.52, 34.49], [-6.3, 0.11, 34.43], [-2.14, -1.14, 34.45], [-7.52, 1.78, 34.53], [-1.58, 4.76, 32.36], [-4.98, -1.27, 32.4], [-4.59, 4.82, 32.28], [-1.74, -1.18, 32.28], [-6.38, 0.22, 32.31], [-3.35, 0.13, 32.31]], "largest_force_eV_per_A": 0.089}, "run_times": ["structure search with the learned potential PET-MAD and D3 (219 atoms): 439 s on 16 vCPUs (AMD EPYC).", "r²SCAN+rVV10 potentials and edges of a bulk crystal in our DFT code (7 atoms): 5 s on 16 vCPUs (AMD EPYC).", "HSE06 band edges of a bulk crystal in our DFT code (7 atoms): 17 s on 16 vCPUs (AMD EPYC).", "r²SCAN+rVV10 relaxation of a slab in our DFT code, 3 runs (72 to 219 atoms): 32 to 2,706 s each on 16 vCPUs (AMD EPYC, Intel Xeon).", "r²SCAN+rVV10 single point of a slab in our DFT code, 3 runs (72 to 219 atoms): 68 to 716 s each on 16 vCPUs (AMD EPYC, Intel Xeon)."]}